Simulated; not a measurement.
{"formula": "Fr2RbSiF7", "space_group": "Cmmm", "property": "relaxed structure and formation energy", "method": {"name": "r²SCAN", "program": "dft", "known_error": "On oxides and halides in our tests, it missed measured formation enthalpies by 0.07 eV per atom and volumes by 1% on average."}, "notes": ["A learned potential took the relaxation's first steps, and DFT finished it. No distortion of lower symmetry was looked for, except any that an order of spins or orbitals brings, so the crystal may be unstable against one.", "The values with spin–orbit coupling rest on a further run, with no atom moved. All the others leave it out.", "The hull is built from a list of measured and predicted phases of these elements, in the same method. Most of those were relaxed by a learned potential and then loosely by DFT, which in a few left the potential's cell as it was.", "A label such as Fr1 counts that element's sites, in the structure's order.", "Our list of phases has no other structure of this formula, so none was compared.", "Nearly all the compounds of Fr from which the hull is built are copies of like elements' compounds, so a missing competing phase is likelier than usual.", "Francium has no stable isotope, so this crystal is radioactive.", "The gap of a halide in r²SCAN is typically 25 to 35% too narrow, by our tests."], "values": {"formation_energy_eV_per_atom": -3.288, "energy_above_hull_meV_per_atom": 9, "band_gap_eV": 5.93, "gap_is_direct": true, "least_direct_gap_eV": 5.93, "density_g_per_cm3": 5.46, "volume_Å3_per_atom": 19.15, "magnetic_order": "none", "formation_energy_with_spin_orbit_eV_per_atom": -3.288, "band_gap_with_spin_orbit_eV": 5.84, "least_direct_gap_with_spin_orbit_eV": 5.84, "dimensions_of_bonding": 3, "is_polar": false, "nearest_neighbours_Å": {"Si–F": 1.69, "Fr–F": 2.97, "Rb–F": 2.99}, "neighbours": {"Fr1": "14 F (6 at 3.06 to 3.20 and 8 at 3.61 to 3.62 Å)", "Fr2": "10 F at 2.97 to 3.20 Å", "Rb": "10 F at 2.99 to 3.15 Å", "Si1 and Si2": "6 F at 1.69 to 1.70 Å [SiF₆ octahedron]", "F1": "4 Fr (2 at 2.97 and 2 at 3.06 Å) and 2 Rb at 3.04 Å", "F2": "1 Si at 1.69 Å, 2 Rb at 3.11 Å and 2 Fr at 3.20 Å", "F3": "1 Si at 1.69 Å and 4 Fr (2 at 3.12 and 2 at 3.17 Å)", "F4": "1 Si at 1.70 Å, 3 Fr (1 at 3.06 and 2 at 3.61 Å) and 2 Rb at 3.15 Å", "F5": "1 Si at 1.70 Å, 1 Rb at 2.99 Å and 2 Fr at 3.20 Å"}, "shortest_distances_of_other_pairs_Å": {"Rb–Si": 3.8, "Fr–Si": 3.83}, "lowest_mixture_of_other_formulas": [{"formula": "Fr3SiF7", "space_group": "P4/mbm", "share_of_atoms": 0.5, "formation_energy_eV_per_atom": -3.281, "structure_is_by_analogy": true}, {"formula": "FrRb2SiF7", "space_group": "P4/mbm", "share_of_atoms": 0.5, "formation_energy_eV_per_atom": -3.312, "structure_is_by_analogy": true}], "energy_above_that_mixture_meV_per_atom": 9}, "structure": {"cell": {"a": 11.586, "b": 11.878, "c": 6.123}, "sites": [["Fr", "4e", 0.25, 0.25, 0], ["Fr", "4j", 0, 0.1942, 0.5], ["Rb", "4h", 0.3058, 0, 0.5], ["Si", "2a", 0, 0, 0], ["Si", "2b", 0.5, 0, 0], ["F", "4f", 0.25, 0.25, 0.5], ["F", "4g", 0.3537, 0, 0], ["F", "4i", 0, 0.1425, 0], ["F", "8n", 0, 0.3997, 0.1982], ["F", "8o", 0.1041, 0, 0.1968]], "relaxed_in": "r²SCAN", "before_relaxation": {"source": "a guess, made by putting other elements into another crystal's structure, with its cell estimated from like compounds, by learned potentials and a fit to DFT's volumes", "space_group": "Cmmm", "cell": {"a": 11.647, "b": 11.811, "c": 6.091}, "sites": [["Fr", "4e", 0.25, 0.25, 0], ["Fr", "4j", 0, 0.1932, 0.5], ["Rb", "4h", 0.3065, 0, 0.5], ["Si", "2a", 0, 0, 0], ["Si", "2b", 0.5, 0, 0], ["F", "4f", 0.25, 0.25, 0.5], ["F", "4g", 0.3521, 0, 0], ["F", "4i", 0, 0.1455, 0], ["F", "8n", 0, 0.3975, 0.2022], ["F", "8o", 0.1051, 0, 0.2009]]}}, "notes_on_the_results": {"notes": ["The formation energy is relative to bcc Fr (a calculated form, as the solid has never been made), bcc Rb, diamond Si and F₂ molecules.", "The relaxed crystal is itself among the listed phases, one built by analogy with a form of Cs₂RbSiF₇.", "No moments survive from a start with parallel spins.", "The band gap is direct, at Γ."]}, "run_times": {"relaxation_and_ground_state": ["The learned potential PET-MAD, first guess at the structure, which DFT may not use (22 atoms): 8 s on 4 vCPUs (Intel Xeon).", "r²SCAN single point, 2 runs (22 atoms): 27 s (16 k-points) and 3.2 min (24 k-points, spin-polarised) on 4 vCPUs (Intel Xeon).", "r²SCAN single point (22 atoms, 108 k-points): 18 s on 16 vCPUs (Intel Xeon).", "r²SCAN relaxation (22 atoms, 24 k-points, 7 steps): 45 s on 16 vCPUs (Intel Xeon).", "r²SCAN single point with band energies (22 atoms, 24 k-points, bands at 33 k-points): 8 s on 16 vCPUs (AMD EPYC).", "r²SCAN single point with band energies (22 atoms, 24 k-points, bands at 15 k-points): 68 s on 4 vCPUs (Intel Xeon).", "r²SCAN+SOC single point with band energies (22 atoms, 16 k-points, bands at 10 k-points): 2.0 min on 16 vCPUs (Intel Xeon).", "Together these used 71 vCPU-minutes."]}}